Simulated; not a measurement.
{"film": "amorphous In–Ga–Zn oxide (In:Ga:Zn = 1:1:4)", "defect": "an oxygen vacancy", "series": "Oxygen vacancies in amorphous In–Ga–Zn oxide (In:Ga:Zn = 1:1:4), from site to site", "method": "Plane-wave PAW DFT in our DFT code, at the one k-point (¼, ¼, ¼) and at the film's own fixed lattice. r²SCAN found the structures, with the middle of a smooth cutoff at 330 eV in the searches and then at 540 eV. HSE06, DD-PBE0 and HISS are single points at those structures, at 510 eV. DD-PBE0 has 1/ε∞ = 0.272 of exact exchange, by the film's calculated ε∞, and HISS is a double range-separated hybrid. An even number of electrons was relaxed without spin, and then tested for a lower magnetic state in r²SCAN, but in the hybrids only at saddles with a narrow gap. \"HSE06, relaxed\" is no single point, but has each structure converged again in HSE06. At each charge DFT relaxed starting structures about the site, and for a full shell that stayed there a learned potential proposed more. The lowest form at the site was taken, which needn't be the lowest in the cell. Where hops were searched, it then settled, step by step, into any lower minimum that it reaches with its electrons kept, either over less than 0.2 eV or, if that minimum is no hop away, by a way no higher than its lowest hop. Values are for the settled form unless they say otherwise. A vacancy lies at that O site of the perfect film which is left over when all O are matched to those by the least movement, so it can move while trapped electrons stay on some of the same metals. An ionised one often settles at another site, and its main level then includes that move. Annealing, which wasn't done, would let an ionised one find lower sites and the glass close up further about it, and so raise its levels. A hop moves an O or H by over 1.5 Å to another site, or changes what an H is bonded to. It keeps any trapped electrons at every minimum and saddle on its way, and in r²SCAN has a barrier back of at least 0.15 eV. Its barrier is r²SCAN's highest saddle over the start, with no zero-point energy or correction for images. Where it has several, those within 0.1 eV of that one were tested too, and some lower ones, as where its prefactor is large. Its rate adds the waiting time over any of them that lengthens the wait by a quarter or more in some method. An untested one may still be the slowest. A rate is along that one way, and counts no time in any minimum but the start. A hop's end may fall further. A single hop may be undone, so these aren't the activation energies of diffusion. Climbing-image nudged elastic bands (NEBs) ran towards the likeliest neighbouring minima. A saddle was sought at each hump, and any that converged was relaxed down both sides, until saddles, or NEBs with no hump, joined the two ends, or a few rounds had run. The lowest hops found are given, with each sort of end in turn. Rates are from harmonic transition-state theory with quantum modes and no thermal expansion, times Skodje and Truhlar's tunnelling factor for a parabolic barrier. A prefactor is one saddle's rate divided by exp(−barrier/kT), so it includes the zero-point energy, which the barrier leaves out. Every method's rate has r²SCAN's prefactor, in which any other mode within 15 cm⁻¹ of zero counts as 15. The modes are the whole cell's, at the lower cutoff. Structures and charges are r²SCAN's. In, Ga and Zn count as bonded to O within 2.65, 2.35 and 2.5 Å, and to H within 2.45, 2.2 and 2.25. A bond to O is broken or made if it passes that by 0.15 Å on both sides. Coordinates are in Å from the O, the vacant site, the H or the middle of two H.", "film's_making": "The film is modelled by 6 cubic, periodic and stoichiometric cells of 156 atoms, with no surface and no hydrogen of their own. A learned potential cooled each from a melt, at 10 K/ps from 1,900 to 700 K, at no pressure. 2 more of this film's cells were dropped for beginning to crystallise. r²SCAN relaxed the cells to zero pressure, though a cube keeps a shear stress of about 1 GPa, and aged them: it put a vacancy (neutral, and +2) or a proton at each O, or a hydride beside each metal atom, relaxed, undid that and relaxed again, and kept any form that was over 0.04 eV lower with no O–O or metal–metal bond. A wider search can still find lower ones. A sputtered or ALD film isn't made so, and its structure may differ.", "known_errors": "At 34 sites r²SCAN's search was repeated with twice the effort and another seed. Of their 50 lowest barriers, 37 stayed within 0.05 eV. The rest moved by a median of 24%, and three several-fold, mostly as the defect began in another form. At the full cutoff and with opposite finite differences, 12 hops' r²SCAN prefactors moved by 0.08 of a decade (root mean square; 20%), but the harmonic approximation itself wasn't tested. Converged again in cells eight times as large, in r²SCAN at the lower cutoff, 61 barriers moved by 0.10 eV (root mean square; 12% of their mean), and most where the defect rearranges the film widely. Nine more had saddles whose filled level lay over r²SCAN's conduction edge or within 0.3 eV of it, and at least four of those ionised. Even with their electrons kept at the defect, the nine fell by 25% on average (17% in HSE06 at those structures), and two by over 75%. At the same structures, 31 r²SCAN barriers differed in VASP by 0.05 eV (root mean square; 6%). Against the RPA at the same structures, 36 barriers of defects with H were on average 12% lower in r²SCAN, and 7 to 8% in HSE06 and DD-PBE0, while HISS's scattered by 12%. For 24 of bare vacancies, the root mean square difference was 5% in HSE06 and DD-PBE0, 10% in r²SCAN and 14% in HISS. ", "lab_check": "We found no measured barrier or rate that is known to be this defect's, so these values are unchecked. Models of films' anneals and transistors' drift that were built on like calculations have missed their tests against measurements.", "cell": {"atoms": "In12 Ga12 Zn48 O84", "side_Å": 12.52, "film's_density_g/cm³": 5.7}, "site": "cell 4, site 125 (InZn3), an O that was chosen at random, apart from its cell's others", "charges": [{"charge": "+2", "start": {"vacant_O_site_in_the_perfect_film": {"its_metals_(and_how_many_O_each_has)": "Zn at 1.88 Å (4 O), Zn at 1.94 Å (4 O), Zn at 2.07 Å (4 O), In at 2.13 Å (5 O)", "Bader_charge_e": -1.29, "electron's_potential_energy_over_the_mean_at_O_eV": 0.18}}, "search": "12 relaxations at neighbouring places, 22 NEBs and 17 saddles", "hops": [{"hop": "the vacancy moves", "saddles_on_the_way": 1, "film's_change": {"furthest_move": "O by 1.90 Å", "move_over_0.5_Å": "3 O, 1 Ga and 3 Zn", "bonds_broken": "1 Ga–O and 7 Zn–O", "bonds_made": "1 In–O, 1 Ga–O and 6 Zn–O"}, "saddle": {"its_unstable_mode_moves_most": "Ga", "moving_O's_metals": "Zn at 1.86 Å (3 O), Zn at 1.93 Å (4 O), Zn at 2.02 Å (5 O)", "atoms_within_3.5_Å_of_the_moving_O_xyz": "O 0.00 0.00 0.00; Zn -1.83 -0.10 -0.33; Zn 1.32 0.54 -1.29; Zn 0.87 -0.15 1.82; Ga -0.06 -2.20 -1.60; O 0.59 -0.82 -2.58; O -1.15 0.96 2.47; O -2.54 -1.13 1.09; O 3.13 -0.03 -0.56; O 1.97 1.87 1.70; O 1.18 -2.95 -0.59; O 2.23 -1.74 1.75; Zn 2.81 -1.98 -0.10", "imaginary_wavenumber_cm⁻¹": 102}, "end": {"metals_about_the_emptied_site": "GaZn3"}, "end_over_the_start_eV": {"r²SCAN": -1.11, "HSE06": -1.19, "DD-PBE0": -1.21, "HISS": -1.27, "HSE06, relaxed": -1.18}, "barrier_eV": {"r²SCAN": 0.3, "HSE06": 0.31, "DD-PBE0": 0.31, "HISS": 0.29, "HSE06, relaxed": 0.33}, "barrier's_range_across_methods": {"eV": 0.04, "percent_of_their_mean": 13}, "zero-point_change_eV": -0.01, "rates": {"100 °C": {"prefactor_THz": 5.9, "log10_of_the_rate_per_second": {"r²SCAN": 8.7, "HSE06": 8.6, "DD-PBE0": 8.6, "HISS": 8.9, "HSE06, relaxed": 8.3}, "range_in_decades": 0.6}, "250 °C": {"prefactor_THz": 6.1, "log10_of_the_rate_per_second": {"r²SCAN": 9.9, "HSE06": 9.8, "DD-PBE0": 9.8, "HISS": 10.0, "HSE06, relaxed": 9.6}, "range_in_decades": 0.4}, "400 °C": {"prefactor_THz": 6.2, "log10_of_the_rate_per_second": {"r²SCAN": 10.5, "HSE06": 10.5, "DD-PBE0": 10.5, "HISS": 10.6, "HSE06, relaxed": 10.3}, "range_in_decades": 0.3}}}, {"hop": "the vacancy moves", "saddles_on_the_way": 1, "at_the_highest": "a rearrangement on the way", "film's_change": {"furthest_move": "O by 1.68 Å", "move_over_0.5_Å": "1 O and 1 In", "bonds_broken": "2 In–O and 1 Zn–O", "bonds_made": "3 Zn–O"}, "saddle": {"its_unstable_mode_moves_most": "O", "moving_O's_metals": "Zn at 1.97 Å (4 O), In at 2.03 Å (4 O), Zn at 2.48 Å (4 O)", "atoms_within_3.5_Å_of_the_moving_O_xyz": "O 0.00 0.00 0.00; Zn -0.90 0.11 -1.75; In -0.53 0.34 1.93; Zn -1.15 -2.20 0.09; Zn 1.99 -1.88 -0.87; O 0.70 -2.78 0.43; In 2.73 0.90 0.50; O 2.57 -0.16 -1.55; O 0.02 1.74 -2.49; In 0.34 2.99 -0.79; O -2.60 1.09 -1.40; O -0.52 -1.43 2.94; O 2.61 -0.66 1.97; O -2.47 1.08 2.00; Zn -3.37 0.69 0.32", "imaginary_wavenumber_cm⁻¹": 175}, "end": {"metals_about_the_emptied_site": "In3Zn"}, "end_over_the_start_eV": {"r²SCAN": 0.39, "HSE06": 0.31, "DD-PBE0": 0.3, "HISS": 0.23, "HSE06, relaxed": 0.32}, "barrier_eV": {"r²SCAN": 0.62, "HSE06": 0.6, "DD-PBE0": 0.61, "HISS": 0.65, "HSE06, relaxed": 0.61}, "barrier's_range_across_methods": {"eV": 0.04, "percent_of_their_mean": 7}, "zero-point_change_eV": -0.01, "rates": {"100 °C": {"prefactor_THz": 11.0, "log10_of_the_rate_per_second": {"r²SCAN": 4.7, "HSE06": 4.9, "DD-PBE0": 4.8, "HISS": 4.3, "HSE06, relaxed": 4.8}, "range_in_decades": 0.6}, "250 °C": {"prefactor_THz": 11.0, "log10_of_the_rate_per_second": {"r²SCAN": 7.1, "HSE06": 7.2, "DD-PBE0": 7.1, "HISS": 6.8, "HSE06, relaxed": 7.1}, "range_in_decades": 0.4}, "400 °C": {"prefactor_THz": 11.0, "log10_of_the_rate_per_second": {"r²SCAN": 8.4, "HSE06": 8.5, "DD-PBE0": 8.5, "HISS": 8.2, "HSE06, relaxed": 8.4}, "range_in_decades": 0.3}}}, {"hop": "the vacancy moves", "saddles_on_the_way": 1, "film's_change": {"furthest_move": "O by 2.32 Å", "move_over_0.5_Å": "6 O and 4 Zn", "bonds_broken": "1 In–O and 6 Zn–O", "bonds_made": "1 In–O, 1 Ga–O and 7 Zn–O"}, "saddle": {"its_unstable_mode_moves_most": "O", "moving_O's_metals": "Zn at 1.88 Å (3 O), Zn at 1.99 Å (4 O), Zn at 2.22 Å (4 O), Zn at 2.49 Å (4 O)", "atoms_within_3.5_Å_of_the_moving_O_xyz": "O 0.00 0.00 0.00; Zn 1.44 -0.06 -1.20; Zn -1.02 -0.32 1.68; Zn -1.27 0.61 -1.72; Zn 0.94 -2.22 0.61; O -0.52 -2.66 -0.54; O -2.66 -0.87 0.90; Ga -2.26 -1.99 -0.44; O -0.19 0.92 2.94; O 1.41 -1.44 -2.46; O -2.18 -1.10 -2.06; O 2.33 1.59 -1.61; O 0.65 3.26 0.76; In 1.81 0.42 2.89; Zn -0.51 2.69 2.14", "imaginary_wavenumber_cm⁻¹": 128}, "end": {"metals_about_the_emptied_site": "Zn4"}, "end_over_the_start_eV": {"r²SCAN": -1.04, "HSE06": -1.14, "DD-PBE0": -1.15, "HISS": -1.25, "HSE06, relaxed": -1.12}, "barrier_eV": {"r²SCAN": 0.66, "HSE06": 0.71, "DD-PBE0": 0.73, "HISS": 0.82, "HSE06, relaxed": 0.72}, "barrier's_range_across_methods": {"eV": 0.16, "percent_of_their_mean": 21}, "zero-point_change_eV": -0.04, "rates": {"100 °C": {"prefactor_THz": 42.0, "log10_of_the_rate_per_second": {"r²SCAN": 4.7, "HSE06": 4.0, "DD-PBE0": 3.8, "HISS": 2.6, "HSE06, relaxed": 3.9}, "range_in_decades": 2.1}, "250 °C": {"prefactor_THz": 37.0, "log10_of_the_rate_per_second": {"r²SCAN": 7.2, "HSE06": 6.7, "DD-PBE0": 6.6, "HISS": 5.7, "HSE06, relaxed": 6.6}, "range_in_decades": 1.5}, "400 °C": {"prefactor_THz": 35.0, "log10_of_the_rate_per_second": {"r²SCAN": 8.6, "HSE06": 8.2, "DD-PBE0": 8.1, "HISS": 7.4, "HSE06, relaxed": 8.1}, "range_in_decades": 1.2}}}]}, {"charge": "0", "start": {"vacant_O_site_in_the_perfect_film": {"its_metals_(and_how_many_O_each_has)": "Zn at 1.88 Å (4 O), Zn at 1.94 Å (4 O), Zn at 2.07 Å (4 O), In at 2.13 Å (5 O)", "Bader_charge_e": -1.29, "electron's_potential_energy_over_the_mean_at_O_eV": 0.18}, "trapped_electrons": {"of_the_highest_filled_level": "Zn with 3 O has 17% (and gains 0.56 e), Zn with 3 O has 12% (and gains 0.30 e), In with 4 O has 9% (and gains 0.32 e)", "closest_of_those_metals": "Zn–Zn at 2.57 Å, against 3.10 in the perfect film"}}, "search": "13 relaxations at neighbouring places, 14 NEBs and 11 saddles", "ionising": "It can give electrons to the conduction band. In r²SCAN the lowest such way found has its top 0.73 eV over the start. That is only an upper bound, and has no rate, since the band lies well over its true edge at this k-point. That way is lower than any hop that was found at this charge, so in r²SCAN it would probably ionise first.", "hops": [{"hop": "the vacancy moves", "saddles_on_the_way": 1, "film's_change": {"furthest_move": "O by 3.46 Å", "move_over_0.5_Å": "1 O and 1 Zn", "bonds_broken": "1 Ga–O and 1 Zn–O", "bonds_made": "1 In–O and 2 Zn–O"}, "saddle": {"its_unstable_mode_moves_most": "O", "moving_O's_metals": "Zn at 1.89 Å (4 O), Ga at 1.93 Å (4 O), Zn at 2.00 Å (4 O)", "atoms_within_3.5_Å_of_the_moving_O_xyz": "O 0.00 0.00 0.00; Zn -0.13 1.89 0.11; Ga -1.23 -0.78 -1.27; Zn 1.57 -1.21 -0.24; O 0.40 -1.75 -1.72; O 0.53 2.24 -1.71; O -0.43 -0.68 2.84; Zn -2.73 1.20 0.23; O 0.76 2.24 1.86; O 1.25 -2.62 1.06; Ga 1.10 -1.58 2.55; Zn 1.96 1.15 -2.36; O -1.35 -0.04 -3.04; In 2.59 1.31 1.70", "imaginary_wavenumber_cm⁻¹": 133}, "end": {"trapped_electrons": {"of_the_highest_filled_level": "Ga with 3 O has 17% (and gains 0.76 e), Zn with 3 O has 14% (and gains 0.41 e)", "closest_of_those_metals": "Ga–Zn at 2.55 Å, against 3.50 in the perfect film"}, "metals_about_the_emptied_site": "GaZn2"}, "end_over_the_start_eV": {"r²SCAN": -0.15, "HSE06": -0.09, "DD-PBE0": -0.1, "HISS": -0.14, "HSE06, relaxed": -0.09}, "barrier_eV": {"r²SCAN": 2.51, "HSE06": 2.81, "DD-PBE0": 2.91, "HISS": 3.2, "HSE06, relaxed": 2.81}, "barrier's_range_across_methods": {"eV": 0.69, "percent_of_their_mean": 24}, "zero-point_change_eV": -0.05, "rates": {"100 °C": {"prefactor_THz": 77.0, "log10_of_the_rate_per_second": {"DD-PBE0": -25.4, "HISS": -29.3}, "range_in_decades": 3.9}, "250 °C": {"prefactor_THz": 67.0, "log10_of_the_rate_per_second": {"DD-PBE0": -14.2, "HISS": -17.0}, "range_in_decades": 2.8}, "400 °C": {"prefactor_THz": 63.0, "log10_of_the_rate_per_second": {"DD-PBE0": -8.0, "HISS": -10.1}, "range_in_decades": 2.2}}, "notes": ["At the saddle, in r²SCAN, HSE06 and relaxed HSE06, the highest filled level lies over the conduction edge or within 0.3 eV of it, so in a larger cell the band may take its electrons."]}]}], "note_on_the_runs": "A run of rough relaxations has up to four, with the time of all and the steps of the longest.", "run_times": ["rough r²SCAN relaxations of a search, in our DFT code, 7 runs (155 atoms): 82 to 307 s each on 8 vCPUs (AMD EPYC).", "rough r²SCAN bands, with their saddles and descents, in our DFT code, 36 runs (155 atoms): 83 to 1,369 s each on 8 vCPUs (AMD EPYC).", "r²SCAN saddle search and single point, in our DFT code, 5 runs (155 atoms): 202 to 329 s each on 8 vCPUs (AMD EPYC).", "single points in HSE06, DD-PBE0, HISS, with the search for lower states, in our DFT code, 8 runs (155 atoms): 37 to 115 s each on one H200.", "HSE06 saddle search and single point, in our DFT code, 4 runs (155 atoms): 22 to 35 s each on one H200.", "r²SCAN relaxation and single point, in our DFT code, 4 runs (155 atoms): 200 to 240 s each on 8 vCPUs (AMD EPYC, Intel Xeon).", "HSE06 relaxation and single point, in our DFT code, 4 runs (155 atoms): 20 to 27 s each on one H200.", "the whole cell's rough r²SCAN force constants, by finite differences, in our DFT code, 6 runs (155 atoms): 150 to 172 s each on one H200."]}